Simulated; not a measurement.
{"property": "how strain changes a point defect's energies", "host": "4H-SiC", "formula": "SiC", "defect": "C on a site of Si paired with a vacancy of Si", "symbol": "C_Si–v_Si", "method": "Plane-wave PAW DFT, in a supercell of 400 sites with one k-point at Γ, Gaussian smearing of 0.01 eV and no symmetry, at 0 K and without vibrations, dispersion or spin–orbit coupling. Each charge starts from its own lowest site, structure and spin, which a search of many sites, rebonded shapes and random moves had found in r²SCAN and HSE06, without strain and with an older build. HSE06 relaxed the atoms to 0.005 eV/Å without strain, and to 0.01 at each strain of the series. DD-r²SCAN and r²SCAN each moved the atoms again, without strain. Each method has its own lattice and elastic constants, and its cutoff's middle is 390 eV in HSE06, 450 eV in DD-r²SCAN and 450 eV in r²SCAN. DD-r²SCAN is a dielectric-dependent global hybrid on r²SCAN, whose 15.1% of exact exchange is the inverse of r²SCAN's optical permittivity. G₀W₀ gives only the slope of the host's gap, on r²SCAN's orbitals and lattice and among 6×6×2 k-points. Each relaxed cell was searched for lower electronic states, with an open shell's net spin held. A strained one starts from the unstrained structure and magnetic order, so another form may come lower under strain. Dipoles come from the stress less the perfect supercell's, averaged over the defect's own symmetry. Charged formation energies have Kumagai and Oba's correction, with r²SCAN's static permittivity and its slope in the strain. Their dipoles take the band edge's own slope, in place of the program's estimated offset.", "known_error": "Against measurements, and as a share of their mean size, HSE06 missed the volumes of 12 dopants in Si, Ge, GaAs and diamond by 20% on average, the pressure shifts of 16 levels in Si, Ge, GaAs and InP by 19%, and the traceless dipoles of 6 defects in Si and diamond by 26%, with every clear sign right. Most of those levels' shifts are largely the band's own. No other host was checked, and so no oxide or nitride.", "definitions": "Strain and stress are positive in tension. The conventional cell's a lies along x and its b in the plane of x and y, and tensors are listed as xx, yy, zz, yz, xz and xy. The elastic dipole is minus the formation energy's slope in the strain, with the atoms' chemical potentials fixed. The relaxation volume is that energy's slope in the pressure, where 1 Å³ is 6.24 meV/GPa. It's the crystal's change of volume at a fixed number of sites. An atom's listed neighbours are only its nearest, and may leave out bonds that are over about a tenth longer. So these volumes and the series leave out the new site that a vacancy's atom may take elsewhere, which its formation volume and enthalpy would include. A charged defect's values depend on where its electrons go, and have the Fermi level tied to the valence band's top unless they name the conduction band. Where a strain splits either edge, dipoles and slopes take its mean, while the series takes the highest valence state and the lowest conduction one. Under biaxial strain the crystal is a film on the named plane with a free face, and under uniaxial stress a bar along the named direction with free sides, both by linear elasticity. Slopes are for the printed orientation under each equivalent plane or direction. The series takes at each sign the one that lowers the energy most, as if the defect could turn. Each charge is oriented and turned by itself, so the difference of two charges' printed slopes needn't be a level's. The values hold only for the printed form and its copies under the host's symmetry. Any form on an unlike site or along an unlike bond (basal instead of along c, or the reverse) wasn't strained, though it can lie close in energy and have slopes of the other sign.", "notes": ["At the charge 0: Another spin lay close in the search, so the spin is uncertain.", "At the charge -1: Another spin lay close in the search, so the spin is uncertain.", "At the charge -2: Another spin lay close in the search, so the spin is uncertain.", "By the search it can also take the charge -3 and +1, at which it wasn't strained.", "In HSE06 the search for lower electronic states lowered the charge 0 by 0.04 eV, and the values are for that lower state."], "host_crystal": {"space_group": "P6_3mc", "a_b_c_Å": {"HSE06": [3.073, 3.073, 10.056], "DD-r²SCAN": [3.069, 3.069, 10.048], "r²SCAN": [3.078, 3.078, 10.077]}, "volume_per_atom_Å3": {"HSE06": 10.28, "DD-r²SCAN": 10.25, "r²SCAN": 10.33}, "bulk_modulus_GPa": {"HSE06": 233, "DD-r²SCAN": 235, "r²SCAN": 227}, "elastic_constants_in_HSE06_GPa": {"C11": 528, "C12": 115, "C13": 58, "C33": 577, "C44": 171, "C66": 207}, "band_gap_eV": {"HSE06": 3.15, "DD-r²SCAN": 3.51, "r²SCAN": 2.61}, "gap_under_pressure_meV_per_GPa": {"HSE06": 2.4, "DD-r²SCAN": 3.0, "r²SCAN": 2.2, "G₀W₀": 4.4}, "dipole_to_add_per_unit_charge_for_the_conduction_band_in_HSE06_eV": [-2.6, -2.6, 6.7, 0.0, 0.0, 0.0]}, "states": [{"charge": 0, "net_spin_μB": 0, "structure_in_HSE06": {"point_group_within_0.1_Å": "m", "in_words": "One C has 4 C at 1.56 to 1.67 Å, and lies on a site of Si, which in the perfect crystal has 4 neighbours at a mean 1.88 Å. A site of Si, which in the perfect crystal has 4 neighbours at a mean 1.89 Å, is empty, with 4 C at 2.06 to 2.20 Å from its middle. The host's other largest moves are C by 0.41 Å. The largest moments, in μB, are -0.55 on C, -0.55 on C, 0.54 on C and 0.54 on C.", "nearest_atoms_Å": ["C 0.78 0.45 -1.27", "C 0.92 0.53 0.28", "C -0.58 1.23 -1.80", "C 0.77 -1.12 -1.80", "C 2.14 1.24 -1.83", "C -0.77 -2.39 0.60", "C -2.46 0.53 0.60", "C -0.81 -0.47 3.35"]}, "Bader_charges_and_volumes_in_HSE06": "C +0.11 e and 6.8 Å³; the perfect host's C -2.87 e and 16.3 Å³; the perfect host's Si +2.87 e and 4.3 Å³", "elastic_dipole_eV": {"HSE06": [-10.7, -9.3, -9.2, -2.3, -3.9, -1.3], "DD-r²SCAN": [-10.4, -9.0, -8.9, -2.3, -4.0, -1.3], "r²SCAN": [-10.5, -8.9, -8.9, -2.3, -3.9, -1.4]}, "relaxation_volume_Å3": {"HSE06": -6.7, "DD-r²SCAN": -6.4, "r²SCAN": -6.7}, "slopes_of_the_formation_energy": {"meV_per_%_of_biaxial_strain": {"(0 0 1)": {"HSE06": 181, "DD-r²SCAN": 178, "r²SCAN": 178}}, "meV_per_%_of_strain_under_uniaxial_stress": {"[1 0 0], [1 1 0]": {"HSE06": 80, "DD-r²SCAN": 80, "r²SCAN": 81}, "[0 1 0]": {"HSE06": 54, "DD-r²SCAN": 53, "r²SCAN": 52}}}}, {"charge": -1, "net_spin_μB": 3, "structure_in_HSE06": {"point_group_within_0.04_Å": "m", "in_words": "One C has 4 C at 1.57 to 1.68 Å, and lies on a site of Si, which in the perfect crystal has 4 neighbours at a mean 1.89 Å. A site of Si, which in the perfect crystal has 4 neighbours at a mean 1.88 Å, is empty, with 3 C at 2.03 Å and 1 C at 2.22 Å from its middle. The host's other largest moves are C by 0.42 Å. The largest moments, in μB, are 0.57 on C, 0.46 on C, 0.46 on C and 0.44 on C.", "nearest_atoms_Å": ["C 0.79 0.46 -1.27", "C 0.93 0.54 0.29", "C 2.13 -0.35 -1.83", "C 0.76 2.02 -1.83", "C -0.59 -0.34 -1.79", "C -0.79 -2.38 0.62", "C -2.45 0.51 0.62", "C -0.81 -0.47 3.30"]}, "Bader_charges_and_volumes_in_HSE06": "C +0.09 e and 7.0 Å³", "elastic_dipole_eV": {"HSE06": [-11.6, -12.1, -6.9, -2.1, -3.7, 0.5], "DD-r²SCAN": [-11.4, -11.9, -6.6, -2.2, -3.7, 0.4], "r²SCAN": [-11.0, -11.5, -6.3, -2.1, -3.6, 0.4]}, "relaxation_volume_Å3": {"HSE06": -7.0, "DD-r²SCAN": -6.8, "r²SCAN": -6.8}, "relaxation_volume_with_the_Fermi_level_at_the_conduction_band_Å3": {"HSE06": -7.4, "DD-r²SCAN": -7.3, "r²SCAN": -7.1}, "slopes_of_the_formation_energy": {"meV_per_%_of_biaxial_strain": {"(0 0 1)": {"HSE06": 224, "DD-r²SCAN": 221, "r²SCAN": 214}}, "meV_per_%_of_strain_under_uniaxial_stress": {"[1 0 0], [1 1 0]": {"HSE06": 85, "DD-r²SCAN": 85, "r²SCAN": 83}, "[0 1 0]": {"HSE06": 95, "DD-r²SCAN": 94, "r²SCAN": 91}}}}, {"charge": -2, "net_spin_μB": 2, "structure_in_HSE06": {"point_group_within_0.04_Å": "1", "in_words": "One C has 4 C at 1.57 to 1.69 Å, and lies on a site of Si, which in the perfect crystal has 4 neighbours at a mean 1.89 Å. A site of Si, which in the perfect crystal has 4 neighbours at a mean 1.88 Å, is empty, with 3 C at 2.03 to 2.06 Å and 1 C at 2.21 Å from its middle. The host's other largest moves are C by 0.42 Å. The largest moments, in μB, are 0.56 on C, 0.48 on C and 0.23 on C.", "nearest_atoms_Å": ["C 0.79 0.46 -1.27", "C 0.92 0.53 0.29", "C 0.76 2.02 -1.83", "C 2.13 -0.35 -1.83", "C -0.60 -0.34 -1.80", "C -0.79 -0.47 3.30", "C -2.45 0.50 0.59", "C -0.79 -2.40 0.59"]}, "Bader_charges_and_volumes_in_HSE06": "C +0.09 e and 7.0 Å³", "elastic_dipole_eV": {"HSE06": [-13.2, -13.9, 0.2, -2.1, -2.6, 0.6], "DD-r²SCAN": [-12.7, -13.4, 0.3, -2.4, -2.6, 0.3], "r²SCAN": [-13.0, -13.7, 0.9, -1.6, -2.8, 0.6]}, "relaxation_volume_Å3": {"HSE06": -6.1, "DD-r²SCAN": -5.8, "r²SCAN": -6.0}, "relaxation_volume_with_the_Fermi_level_at_the_conduction_band_Å3": {"HSE06": -6.9, "DD-r²SCAN": -6.8, "r²SCAN": -6.8}, "slopes_of_the_formation_energy": {"meV_per_%_of_biaxial_strain": {"(0 0 1)": {"HSE06": 272, "DD-r²SCAN": 261, "r²SCAN": 269}}, "meV_per_%_of_strain_under_uniaxial_stress": {"[1 0 0], [1 1 0]": {"HSE06": 103, "DD-r²SCAN": 102, "r²SCAN": 103}, "[0 1 0]": {"HSE06": 116, "DD-r²SCAN": 109, "r²SCAN": 116}}}}], "levels": [{"transition": "(0/-1)", "notes": ["These charges' lowest forms are different centres, on unlike sites, along unlike axes or with their parts exchanged. So this level and its shifts hold only if the defect can move from one to the other."], "above_the_valence_band_eV": {"HSE06": 1.45, "DD-r²SCAN": 1.65, "r²SCAN": 1.06}, "growth_of_its_distance_from_the_valence_band_meV_per_GPa": {"HSE06": -2, "DD-r²SCAN": -2, "r²SCAN": -1}, "growth_of_its_distance_from_the_conduction_band_meV_per_GPa": {"HSE06": 4, "DD-r²SCAN": 5, "r²SCAN": 3}}, {"transition": "(-1/-2)", "above_the_valence_band_eV": {"HSE06": 2.34, "DD-r²SCAN": 2.53, "r²SCAN": 1.94}, "growth_of_its_distance_from_the_valence_band_meV_per_GPa": {"HSE06": 5, "DD-r²SCAN": 6, "r²SCAN": 5}, "growth_of_its_distance_from_the_conduction_band_meV_per_GPa": {"HSE06": -3, "DD-r²SCAN": -3, "r²SCAN": -2}}], "agreement_of_the_methods": "Each of the defect's volumes and slopes has 3 methods. Of the 16 that aren't close to zero, they agree on every sign, and their range is a median 4% of the largest size. They agree on the order of the charges' volumes.", "series_in_HSE06": {"hydrostatic_pressure": {"volume_change_%": [-1.5, 0.0, 1.5], "pressure_GPa": [3.6, 0.0, -3.38], "band_gap_eV": [3.154, 3.146, 3.137], "charge_0": {"change_in_formation_energy_meV": [-156, 0, 136], "mean_distance_from_C_to_its_4_nearest_C_Å": [1.627, 1.636, 1.645], "mean_distance_from_an_empty_site_of_Si_to_its_neighbours_Å": [2.07, 2.098, 2.124]}, "charge_-1": {"change_in_formation_energy_meV": [-164, 0, 144], "mean_distance_from_C_to_its_4_nearest_C_Å": [1.635, 1.644, 1.653], "mean_distance_from_an_empty_site_of_Si_to_its_neighbours_Å": [2.047, 2.075, 2.102]}, "charge_-2": {"change_in_formation_energy_meV": [-145, 0, 125], "mean_distance_from_C_to_its_4_nearest_C_Å": [1.635, 1.644, 1.653], "mean_distance_from_an_empty_site_of_Si_to_its_neighbours_Å": [2.056, 2.083, 2.111]}, "(0/-1)_between_different_centres_above_the_valence_band_eV": [1.439, 1.447, 1.455], "(-1/-2)_above_the_valence_band_eV": [2.363, 2.344, 2.326]}, "biaxial_strain_on_(0 0 1)": {"strain_%": [-2.0, -1.0, 0.0, 1.0, 2.0], "stress_GPa": [-13.71, -6.58, 0.0, 6.06, 11.62], "volume_change_per_unit_strain": 1.8, "band_gap_eV": [2.986, 3.073, 3.146, 3.145, 3.042], "rise_of_the_valence_top_beyond_its_mean_slope_meV": [14, 3, 0, 62, 158], "charge_0": {"change_in_formation_energy_meV": [-475, -208, 0, 156, 264], "mean_distance_from_C_to_its_4_nearest_C_Å": [1.613, 1.624, 1.636, 1.648, 1.66], "mean_distance_from_an_empty_site_of_Si_to_its_neighbours_Å": [2.034, 2.067, 2.098, 2.128, 2.157]}, "charge_-1": {"change_in_formation_energy_meV": [-571, -254, 0, 137, 191], "mean_distance_from_C_to_its_4_nearest_C_Å": [1.62, 1.631, 1.644, 1.656, 1.669], "mean_distance_from_an_empty_site_of_Si_to_its_neighbours_Å": [2.01, 2.042, 2.075, 2.107, 2.14]}, "charge_-2": {"change_in_formation_energy_meV": [-712, -316, 0, 116, 104], "mean_distance_from_C_to_its_4_nearest_C_Å": [1.62, 1.632, 1.644, 1.656, 1.669], "mean_distance_from_an_empty_site_of_Si_to_its_neighbours_Å": [2.01, 2.046, 2.083, 2.12, 2.155]}, "(0/-1)_between_different_centres_above_the_valence_band_eV": [1.352, 1.402, 1.447, 1.428, 1.375], "(-1/-2)_above_the_valence_band_eV": [2.203, 2.282, 2.344, 2.324, 2.257]}, "uniaxial_stress_along_[1 0 0]_unless_another_is_named": {"strain_%": [-1.0, 0.0, 1.0], "stress_GPa": [-5.12, 0.0, 4.87], "volume_change_per_unit_strain": 0.71, "band_gap_eV": [3.04, 3.146, 3.068], "rise_of_the_valence_top_beyond_its_mean_slope_meV": [55, 0, 50], "charge_0": {"direction": ["[1 0 0]", null, "[0 1 0]"], "change_in_formation_energy_meV": [-93, 0, 45], "mean_distance_from_C_to_its_4_nearest_C_Å": [1.631, 1.636, 1.641], "mean_distance_from_an_empty_site_of_Si_to_its_neighbours_Å": [2.085, 2.098, 2.109]}, "charge_-1": {"direction": ["[0 1 0]", null, "[1 0 0]"], "change_in_formation_energy_meV": [-160, 0, 26], "mean_distance_from_C_to_its_4_nearest_C_Å": [1.639, 1.644, 1.649], "mean_distance_from_an_empty_site_of_Si_to_its_neighbours_Å": [2.063, 2.075, 2.088]}, "charge_-2": {"direction": ["[0 1 0]", null, "[1 0 0]"], "change_in_formation_energy_meV": [-242, 0, -7], "mean_distance_from_C_to_its_4_nearest_C_Å": [1.639, 1.644, 1.649], "mean_distance_from_an_empty_site_of_Si_to_its_neighbours_Å": [2.069, 2.083, 2.098]}, "(0/-1)_between_different_centres_above_the_valence_band_eV": [1.38, 1.447, 1.429], "(-1/-2)_above_the_valence_band_eV": [2.262, 2.344, 2.31]}}, "run_times": ["HSE06 relaxation and search for lower states of the perfect supercell, in the DFT code (400 atoms): 36 s on one H200.", "HSE06 relaxation and search for lower states, in the DFT code, 3 runs (399 atoms): 41 to 55 s each on one H100.", "HSE06 relaxations and searches for lower states under strain of the perfect supercell, in the DFT code, 4 runs (400 atoms): 63 to 113 s each on one H200.", "HSE06 relaxations and searches for lower states under strain, in the DFT code, 3 runs (399 atoms): 190 to 247 s each on one H100.", "DD-r²SCAN relaxation and search for lower states of the perfect supercell, in the DFT code (400 atoms): 45 s on one H100.", "DD-r²SCAN relaxation and search for lower states, in the DFT code, 3 runs (399 atoms): 54 to 62 s each on one H100.", "r²SCAN relaxation and search for lower states of the perfect supercell, in the DFT code (400 atoms): 122 s on 16 vCPUs (AMD EPYC).", "r²SCAN relaxation and search for lower states, in the DFT code, 3 runs (399 atoms): 547 to 1,144 s each on 16 vCPUs (AMD EPYC 9755, Intel Xeon 6975P-C, Intel Xeon Platinum 8259CL)."]}